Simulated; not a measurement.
{"property": "local vibrational modes of a defect", "host": "silicon", "formula": "Si", "defect": "Ga on a site of Si paired with an interstitial C", "symbol": "Ga_Si–C_i", "charge": "0", "space_group_of_the_host": "Fd-3m", "series": ["Local modes of an interstitial C paired with another defect, in silicon", "Local modes of Ga_Si–C_i in silicon, by charge", "Local modes of Ga_Si–C_i(0) across hosts"], "method": "Every value is calculated by DFT, and not measured, in the plane-wave PAW program VASP 6.6.1, and is in the meta-GGA r²SCAN unless it's under another method's name. The cell has 216 sites, on the lattice of r²SCAN in our DFT code, with one mean-value k-point, a cutoff of 500 eV and the PAW files C_GW_new, Ga_d_GW and Si. Each run began with a rough one in PBEsol. The form and spin that it starts from were the lowest at this charge in HSE06, in a search of many sites, shapes and spins in our DFT code, on an earlier build, in which this charge is stable for some Fermi levels. That leaves out states whose carrier spreads into the host's bands. Such a search misses a lower form in about 4% of cases. r²SCAN relaxed that start, and moved the light atom (C#1) by ±0.02 Å along three axes. The other force constants began as the perfect supercell's in r²SCAN, with guessed springs for new bonds. Those that a local mode needs were then calculated, by further moves along it, until at least 95% of it lay along calculated moves. That analysis is by our own code. To compare methods, r²SCAN, the screened hybrid HSE06 and the GGAs PBEsol and RPBE were each set to relax the defect in a cell of 64 sites with one k-point, and to move it there along the highest of those modes, up to three (only the highest of a degenerate set), allowing for a small change in their shape. All keep that one lattice. Each method's own would change its values. There is no dispersion term, spin–orbit coupling, temperature or zero-point expansion of the lattice.", "lab_check": "For modes of heavier atoms, r²SCAN passed a check against 45 measured lines in semiconductors, with none in an oxide. It found no mode for one. Its harmonic values of the rest were 2.0% off on average and 9% at worst, and its changes between defects in one host were 8% off, with the right sign in 269 of the 270 that were over 3%. HSE06 was about 2% off, and PBEsol and RPBE 3 to 4% too low. Over both H and heavier atoms, 45 isotope shifts were 4.6% off. Most of the measured lines were read in abstracts, reviews and tables, and no mode in a gap of the host's bands was among them.", "known_error": "In four defects in silicon, a 2×2×2 k-mesh changed the local modes in this cell by at most 1.3%. But it changed the two of H beside Pt by 6% and 25%, and H beside Ag didn't converge on it, so a defect with a deep level and a soft bond can be much further off. Harder PAW files at 950 eV changed 115 defects' modes by 0.5% on average and 7% at most. Moving every atom changed three defects' by at most 0.2%. A mode near a band's edge can count as local in one cell and not in another, and one can be missed if it's weakly localised, above all in a gap, or if it lies mostly on a displaced neighbour. Under 1,000 cm⁻¹ HSE06's values, which come from its forces, are now and then rough. ", "definitions": "A local mode here lies outside the perfect crystal's phonon bands (over 1% above their top, or in a gap and 2.5% clear of them), and has at least 30% of its kinetic energy on the light atoms and their neighbours. The defect's other atoms may have modes of their own, which are given apart, and only where they were calculated and lie over 2% above the bands. The point group is that of the atoms within about 3 Å of the defect, to 0.05 Å. Modes that it makes degenerate are given as one, at their mean, since the cell's shape and its k-points can split them, and can lower the point group too. Wavenumbers are harmonic unless they're called anharmonic, and are for each element's commonest isotope. Whether a mode shows in infrared absorption or Raman scattering isn't calculated. A light atom's force constants and own wavenumbers are with every other atom held, along its three principal axes, and aren't lines of a spectrum. Its quartiles are those of the wavenumbers among which its kinetic energy along that axis is shared once all atoms move. Inside the host's bands these are rough, since they rest mostly on the perfect crystal's force constants, and are no sharp lines. A small v is a vacancy.", "structure_in_r²SCAN": {"shape": "One Ga lies 0.75 Å from a 4-fold site of Si, with 1 C at 1.90 Å and 4 Si at 2.31 to 2.95 Å. One C lies between the sites, with 2 Si at 1.82 Å and 1 Ga at 1.90 Å. Those two atoms are 1.90 Å apart.", "point_group": "C2v", "atoms_Å": {"C#1": "0.000 0.000 0.000", "Si#2": "-1.246 1.242 -0.462", "Si#3": "1.242 -1.246 -0.461", "Ga#4": "0.000 0.002 1.903"}, "largest_force_left_eV/Å": 0.006}, "electrons_in_r²SCAN": {"net_spin_μB": 1, "moments_in_the_atoms'_spheres_μB": {"C#1": 0.36}, "least_gap_within_one_spin_at_the_k_point_eV": 0.94, "energies_of_other_net_spins_above_it_unrelaxed_with_64_sites_and_one_k_point_eV": {"3 μB": 1.27}}, "top_of_the_host's_phonon_bands_in_r²SCAN": "519 cm⁻¹, from the force constants of a perfect cell of 216 sites.", "local_modes": [{"r²SCAN_wavenumber_cm⁻¹": 948, "degeneracy": 1, "lies": "83% above the host's phonon bands", "shares_of_its_kinetic_energy": {"C#1": 0.82, "Si#2": 0.09, "Si#3": 0.09}, "moves_for_a_longest_of_1": {"C#1": "-0.71 0.71 0.00", "Si#2": "0.15 -0.15 0.05", "Si#3": "0.15 -0.15 -0.05"}, "changes_of_bonds_with_those_moves": {"C#1–Si#3": 1.18, "C#1–Si#2": -1.18}, "direction_of_C#1's_move": "0° from a ⟨110⟩ direction", "isotopes_in_r²SCAN": [{"change": "¹³C in place of ¹²C at C#1", "wavenumber_cm⁻¹": 917, "shift_cm⁻¹": -30.6}], "by_method_with_64_sites_and_one_k_point_cm⁻¹": {"r²SCAN": 964, "HSE06": 967, "PBEsol": 964, "RPBE": 955}, "methods'_range_as_%_of_their_mean": 1.2}, {"r²SCAN_wavenumber_cm⁻¹": 672, "degeneracy": 1, "lies": "29% above the host's phonon bands", "motion": "It mainly stretches Ga#4–C#1.", "shares_of_its_kinetic_energy": {"C#1": 0.85, "Ga#4": 0.09, "Si#2": 0.03, "Si#3": 0.03}, "moves_for_a_longest_of_1": {"C#1": "0.00 0.00 -1.00", "Si#2": "0.08 -0.08 0.05", "Si#3": "-0.08 0.08 0.05", "Ga#4": "0.00 0.00 0.14"}, "changes_of_bonds_with_those_moves": {"C#1–Si#3": -0.37, "C#1–Si#2": -0.37, "C#1–Ga#4": 1.14}, "direction_of_C#1's_move": "0° from a ⟨100⟩ direction", "isotopes_in_r²SCAN": [{"change": "¹³C in place of ¹²C at C#1", "wavenumber_cm⁻¹": 649, "shift_cm⁻¹": -22.3}], "by_method_with_64_sites_and_one_k_point_cm⁻¹": {"r²SCAN": 661, "HSE06": 662, "PBEsol": 637, "RPBE": 627}, "methods'_range_as_%_of_their_mean": 5.3}], "light_atoms_in_r²SCAN": [{"atom": "C#1", "neighbours_Å": {"Si#3": 1.819, "Si#2": 1.819, "Ga#4": 1.903}, "principal_axes": [{"axis": "-0.71 0.71 0.00", "force_constant_eV/Å²": 33.1, "own_wavenumber_cm⁻¹": 866, "quartiles_cm⁻¹": [950, 950, 950]}, {"axis": "0.00 0.00 1.00", "force_constant_eV/Å²": 17.3, "own_wavenumber_cm⁻¹": 626, "quartiles_cm⁻¹": [670, 670, 670]}, {"axis": "0.71 0.71 0.00", "force_constant_eV/Å²": 3.25, "own_wavenumber_cm⁻¹": 271, "quartiles_cm⁻¹": [270, 270, 270]}]}], "bonds_by_method_with_64_sites_and_one_k_point_Å": {"mean from C#1 to Si#3 and Si#2": {"r²SCAN": 1.814, "HSE06": 1.815, "PBEsol": 1.813, "RPBE": 1.818}}, "host_crystal": {"primitive_cell_Å": ["0.0000 2.7221 -2.7221", "-2.7221 -2.7221 0.0000", "0.0000 2.7221 2.7221"], "supercell_matrices": {"216 sites": [[-3, -6, -3], [-3, 0, 3], [-3, 0, -3]], "64 sites": [[-2, -4, -2], [-2, 0, 2], [-2, 0, -2]]}}, "run_times": ["r²SCAN relaxation, force constants and local modes, in VASP, in the main cell (217 atoms): 5,188 s on 32 vCPUs (AMD EPYC).", "r²SCAN relaxation and displacements, in VASP, in the small cell (65 atoms): 522 s on 16 vCPUs (AMD EPYC).", "HSE06 relaxation and displacements, in VASP, in the small cell (65 atoms): 966 s on 32 vCPUs (AMD EPYC).", "PBEsol relaxation and displacements, in VASP, in the small cell (65 atoms): 200 s on 16 vCPUs (AMD EPYC).", "RPBE relaxation and displacements, in VASP, in the small cell (65 atoms): 361 s on 16 vCPUs (AMD EPYC).", "r²SCAN single point at another spin, in VASP, in the small cell (65 atoms): 78 s on 16 vCPUs (Intel Xeon)."]}